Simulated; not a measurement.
{"property": "energy of a planar fault", "host": "InN", "host_structure": "wurtzite", "fault": "inversion domain boundary of the type IDB* on (1 0 -1 0)", "condition": "2×10²⁰ free electrons per cm³", "series": ["The inversion domain boundary of the type IDB* on (1 0 -1 0) in wurtzite InN, by free carriers"], "definition": "The energy is the excess over the perfect crystal, for each unit of the fault's area. The two elements change places across the boundary, and one side is shifted by c/2, so that as built no like atoms bond. The carriers have a uniform background of opposite charge in place of dopants, in the neutral crystal's lattice. The smearing weakens their binding, and a deep level can draw only on the carriers of this short cell.", "method": "r²SCAN, with plane waves and PAW, in a periodic cell of 80 atoms with no vacuum, and two boundaries in its 62 Å. Its structure was searched for in the unstrained neutral crystal. The learned potential PET-MAD relaxed 4 shaken starts, and 4 in cells doubled in the plane. r²SCAN relaxed the ideal structure, the potential's lowest and a shake of the best, with the atoms and the cell's third vector free. No atom was added or removed. The best was then shaken and relaxed again with the free carriers, so a quite different form that this favours would be missed. The plane waves faded out smoothly about a cutoff of 510 eV, with Gaussian smearing of 0.1 eV, and energies are taken to zero width. It was relaxed on 14×9×1 k-points, and its energy is on 29×18×2. The DFT code's search for lower electronic states ran on each final structure, on the coarser mesh, and included magnetic ones. HSE06, PBEsol and LDA repeated it as single points on r²SCAN's structures, at 480, 480 and 480 eV. The structures were scaled by 0.998 for PBEsol and 0.988 for LDA, which brings the pure host to that functional's own volume. HSE06 took the coarser mesh, and its energies add r²SCAN's change from that to the finer one. There is no spin–orbit coupling, and no vibration or temperature. Neighbours are listed out to 2.64 Å, or to 1.22 times the nearest one's distance if that is more.", "known_errors": "Boundaries of this sort haven't been checked against measurements. Cells half as long again moved 14 faults' energies by 1.2 mJ/m² (0.5%) on average, and at most by 9 (2.5%). A search with about three times the starts changed none of 19 boundaries drawn at random. The effect of strain or of carriers hasn't been checked against measurements.", "fault_energy_mJ_per_m2": {"r2SCAN": 210, "HSE06": 196, "PBEsol": 207, "LDA": 228}, "agreement": "The methods agree on the sign. They span 32, or 15% of their mean size.", "at_the_fault_r2SCAN": {"energy_for_each_cell_of_the_plane_meV": 265.5, "area_of_that_cell_ang2": 20.3, "on_the_coarser_mesh_mJ_per_m2": 210, "expansion_along_the_normal_ang": 0.059, "nearest_inequivalent_atoms": [{"element": "In", "height_ang": -5.15, "neighbours_ang": "3 N at 2.161, 1 N at 2.171", "bader_charge_e": 1.55}, {"element": "N", "height_ang": -5.15, "neighbours_ang": "3 In at 2.160, 1 In at 2.171", "bader_charge_e": -1.56}, {"element": "In", "height_ang": -4.13, "neighbours_ang": "2 N at 2.159, 2 N at 2.167", "bader_charge_e": 1.55}, {"element": "N", "height_ang": -4.13, "neighbours_ang": "2 In at 2.160, 2 In at 2.167", "bader_charge_e": -1.56}, {"element": "N", "height_ang": -2.08, "neighbours_ang": "2 In at 2.145, 2 In at 2.166", "bader_charge_e": -1.55}, {"element": "In", "height_ang": -2.07, "neighbours_ang": "2 N at 2.141, 2 N at 2.167", "bader_charge_e": 1.56}, {"element": "In", "height_ang": -1.08, "neighbours_ang": "2 N at 2.145, 1 N at 2.161, 1 N at 2.207", "bader_charge_e": 1.55}, {"element": "N", "height_ang": -1.08, "neighbours_ang": "2 In at 2.141, 1 In at 2.161, 1 In at 2.207", "bader_charge_e": -1.57}]}, "perfect_crystal_r2SCAN": {"space_group": "P6_3mc (186)", "unstrained_cell_to_which_the_indices_refer": {"a_ang": 3.548, "b_ang": 3.548, "c_ang": 5.722, "alpha": 90.0, "beta": 90.0, "gamma": 120.0}, "bulk_modulus_at_fixed_shape_and_sites_GPa": 140, "unstrained_gap_eV": 0.08, "atoms": [{"element": "In", "neighbours_ang": "3 N at 2.161, 1 N at 2.171", "bader_charge_e": 1.55}, {"element": "N", "neighbours_ang": "3 In at 2.161, 1 In at 2.171", "bader_charge_e": -1.56}]}, "structure_r2SCAN": {"space_group": "Pbam (55)", "cell_ang": [[3.548, 0.0, 0.0], [0.0, 5.722, 0.0], [0.0, 0.0, 61.563]], "atoms_ang": ["In 0.001 0.009 0.968", "N 0.001 3.561 0.968", "In 1.775 2.870 1.992", "N 1.775 0.700 1.992", "In 1.775 0.009 4.040", "N 1.775 3.561 4.040", "In 0.001 2.870 5.064", "N 0.001 0.700 5.064", "In 0.001 0.009 7.113", "N 0.001 3.561 7.113", "In 1.775 2.870 8.135", "N 1.775 0.699 8.137", "In 1.775 0.010 10.187", "N 1.775 3.561 10.184", "In 0.001 2.866 11.201", "N 0.001 0.699 11.209", "In 0.001 0.012 13.265", "N 0.001 3.569 13.251", "In 1.775 2.894 14.252", "N 1.775 0.687 14.257", "N 1.775 2.873 16.413", "In 1.775 0.666 16.418", "N 0.001 -0.009 17.418", "In 0.001 3.548 17.404", "N 0.001 2.861 19.461", "In 0.001 0.694 19.469", "N 1.775 -0.002 20.485", "In 1.775 3.549 20.483", "N 1.775 2.860 22.533", "In 1.775 0.690 22.534", "N 0.001 -0.001 23.557", "In 0.001 3.550 23.557", "N 0.001 2.860 25.605", "In 0.001 0.689 25.605", "N 1.775 -0.001 26.629", "In 1.775 3.550 26.629", "N 1.775 2.860 28.677", "In 1.775 0.689 28.677", "N 0.001 -0.001 29.701", "In 0.001 3.550 29.702", "N 0.001 2.860 31.750", "In 0.001 0.689 31.750", "N 1.775 -0.001 32.774", "In 1.775 3.550 32.774", "N 1.775 2.860 34.822", "In 1.775 0.689 34.822", "N 0.001 -0.001 35.846", "In 0.001 3.550 35.846", "N 0.001 2.860 37.894", "In 0.001 0.689 37.895", "N 1.775 -0.001 38.918", "In 1.775 3.551 38.917", "N 1.775 2.859 40.966", "In 1.775 0.688 40.969", "N 0.001 0.000 41.990", "In 0.001 3.555 41.983", "N 0.001 2.852 44.033", "In 0.001 0.687 44.047", "N 1.775 0.012 45.038", "In 1.775 3.527 45.033", "In 1.775 0.033 47.200", "N 1.775 3.548 47.194", "In 0.001 2.873 48.186", "N 0.001 0.708 48.200", "In 0.001 0.005 50.250", "N 0.001 3.560 50.243", "In 1.775 2.871 51.264", "N 1.775 0.700 51.267", "In 1.775 0.009 53.316", "N 1.775 3.560 53.314", "In 0.001 2.871 54.338", "N 0.001 0.700 54.339", "In 0.001 0.009 56.387", "N 0.001 3.561 56.387", "In 1.775 2.870 57.411", "N 1.775 0.700 57.411", "In 1.775 0.009 59.459", "N 1.775 3.561 59.459", "In 0.001 2.870 60.483", "N 0.001 0.700 60.483"]}, "notes_on_the_results": {"doubts": ["In HSE06 the DFT code warned of excitonic_instability. That is a numerical caution on a cell with little or no gap, and not a finding."]}, "run_times": ["r²SCAN relaxation of the perfect crystal, in the DFT code (4 atoms): 14 s on 8 vCPUs (AMD EPYC).", "a search of a boundary's structures on the learned potential PET-MAD (80 atoms): 66 s on 16 vCPUs (AMD EPYC).", "r²SCAN relaxation of a fault, with single points of it and of the perfect crystal, in the DFT code, in which at least one calculation stopped for want of memory (80 atoms): 1,197 s on 16 vCPUs (AMD EPYC).", "r²SCAN relaxation of a fault under its strain or carriers, with single points of it and of the perfect crystal, in the DFT code, in which at least one calculation stopped for want of memory (80 atoms): 2,625 s on 32 vCPUs (Intel Xeon).", "HSE06 single points on r²SCAN's structures, in the DFT code (80 atoms): 3,080 s on 32 vCPUs (Intel Xeon).", "PBEsol search for the perfect crystal's volume, in the DFT code (4 atoms): 5 s on 8 vCPUs (AMD EPYC).", "PBEsol single points on r²SCAN's structures, in the DFT code, 2 runs (80 atoms): 262 to 519 s each on 32 vCPUs (Intel Xeon).", "LDA search for the perfect crystal's volume, in the DFT code (4 atoms): 6 s on 8 vCPUs (AMD EPYC).", "LDA single points on r²SCAN's structures, in the DFT code, 2 runs (80 atoms): 331 to 338 s each on 32 vCPUs (AMD EPYC, Intel Xeon)."]}